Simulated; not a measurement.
{"series": "Sn at the Σ5 (210)[001] symmetric tilt boundary of bcc metals", "what_changes": "the host", "about": "These values are gathered from the members' own records, and the series may have further members that aren't given here. A pair of members is compared in the methods that have both. The methods disagree on it if two put it in opposite orders, each by more than any stated margin, and it's otherwise too close to tell if one is within that margin. Signs are counted likewise. A percentage is null where the mean size is within the margin. Agreement between methods doesn't show that they're right.", "quantities": [{"quantity": "segregation energy, in eV: the guest's lowest form at the boundary less its lowest in the bulk, so negative where it's bound", "methods_and_checks": ["r²SCAN relaxations, from a learned potential's search, with the other methods as single points on those structures, scaled to their own lattices. They're at 0 K, with one guest in a small periodic cell. In our tests on 14 cases in metals, twice the area moved the lowest segregation energy by 0.04 eV on average (6% of the mean size, and at most 0.20 eV), and the change in the work of separation by 0.05 eV on average (5% of the mean size, and at most 0.39 eV). Harder searches on other potentials found a form over 0.05 eV lower, in the bulk or at the boundary, in none of 40 random cases, and on the faces in 1 of 40. This sort missed its lab check, of segregation energies in metals. Differences between guests' enthalpies in one metal were off by 0.43 eV, or 139% of their measured size. The median of three of our higher-energy boundaries stood for a polycrystal. Ours is the lowest site's energy at 0 K, while a measurement is made hot, and averages over many sites."], "members": [{"member": "Mo", "r²SCAN": -0.92, "PBEsol": -0.86, "RPBE": -0.88}, {"member": "W", "r²SCAN": -1.3, "PBEsol": -1.21, "RPBE": -1.24}], "agreement": {"margin": 0.05, "all methods": {"on_each_member's_sign": {"agree": 2, "disagree": 0}, "on_each_pair's_order": {"agree": 1, "disagree": 0}}, "PBEsol against r²SCAN": {"on_each_member's_sign": {"agree": 2, "disagree": 0}, "on_each_pair's_order": {"agree": 1, "disagree": 0}, "mean_difference": 0.075, "mean_absolute_difference_as_percent_of_the_mean_size": 6.8, "mean_absolute_difference_in_changes_between_members_as_percent_of_their_mean_size": 7.9}, "RPBE against r²SCAN": {"on_each_member's_sign": {"agree": 2, "disagree": 0}, "on_each_pair's_order": {"agree": 1, "disagree": 0}, "mean_difference": 0.05, "mean_absolute_difference_as_percent_of_the_mean_size": 4.5, "mean_absolute_difference_in_changes_between_members_as_percent_of_their_mean_size": 5.3}}}, {"quantity": "change in the ideal work of separation, in eV for each guest, when the boundary is parted into two free faces, with the guest in its lowest form on or just under either face", "methods_and_checks": ["r²SCAN relaxations, from a learned potential's search, with the other methods as single points on those structures, scaled to their own lattices. They're at 0 K, with one guest in a small periodic cell. In our tests on 14 cases in metals, twice the area moved the lowest segregation energy by 0.04 eV on average (6% of the mean size, and at most 0.20 eV), and the change in the work of separation by 0.05 eV on average (5% of the mean size, and at most 0.39 eV). Harder searches on other potentials found a form over 0.05 eV lower, in the bulk or at the boundary, in none of 40 random cases, and on the faces in 1 of 40. This sort passed its lab check, of the sign of a guest's effect on cohesion in metals. Most of those measurements are loose, and the size of the change is unchecked."], "members": [{"member": "Mo", "r²SCAN": -2.04, "PBEsol": -2.06, "RPBE": -1.97}, {"member": "W", "r²SCAN": -2.86, "PBEsol": -2.82, "RPBE": -2.74}], "agreement": {"margin": 0.05, "all methods": {"on_each_member's_sign": {"agree": 2, "disagree": 0}, "on_each_pair's_order": {"agree": 1, "disagree": 0}}, "PBEsol against r²SCAN": {"on_each_member's_sign": {"agree": 2, "disagree": 0}, "on_each_pair's_order": {"agree": 1, "disagree": 0}, "mean_difference": 0.01, "mean_absolute_difference_as_percent_of_the_mean_size": 1.2, "mean_absolute_difference_in_changes_between_members_as_percent_of_their_mean_size": 7.3}, "RPBE against r²SCAN": {"on_each_member's_sign": {"agree": 2, "disagree": 0}, "on_each_pair's_order": {"agree": 1, "disagree": 0}, "mean_difference": 0.095, "mean_absolute_difference_as_percent_of_the_mean_size": 3.9, "mean_absolute_difference_in_changes_between_members_as_percent_of_their_mean_size": 6.1}}}]}